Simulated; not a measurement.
{"subject": "a clean grain boundary", "material": "TaN (WC type)", "boundary": "(11-28) twin boundary", "method": "Plane-wave PAW DFT in our DFT code, at 0 K, without vibrations or spin–orbit coupling. The cell is a periodic bicrystal of 140 atoms, with two equivalent boundaries about 13 Å apart. r²SCAN relaxed its atoms (to 0.01 eV/Å, from a shaken start in place of the program's test for saddles) and its third vector, with the other two held at r²SCAN's bulk lattice. The boundary's energy is the bicrystal's excess over the perfect crystal, on the same k-points in the plane. The work of separation is the energy to part one boundary into two faces in the same repeat, so it has no plastic work and no larger reconstruction. The faces are as the cut leaves them, and may keep part of the boundary. They may also be rough, or rebuild within that repeat as they relax. r²SCAN relaxed the faces on a coarser mesh, and their energy is on the bicrystal's. The values in PBEsol and RPBE are single points on r²SCAN's structures, scaled evenly to each method's own bulk volume. The bicrystal's mesh has 56 k-points, a Gaussian smearing of 0.15 eV is extrapolated to none, and the smooth cutoff's middle is 510 eV in r²SCAN, 480 eV in PBEsol and 480 eV in RPBE. The search for lower electronic states was on for these energies.", "search": "Potentials only proposed the structures. 2,257 trials, many with annealing, varied the grains' slide and the boundary's number of atoms, in one coincidence cell alone, at the crystal's own composition. Most ran on the learned potential NEP89, and the learned potential PET-MAD ranked the best. The first two searches, which were independent, ended on the same energy. r²SCAN relaxed 4 candidates, and this is the lowest that ended soundly, or the simplest within 0.003 J/m² plus 0.7% of it. The cut is the weaker in r²SCAN of the two weakest that the potential found in 879 trials, in the boundary's own repeat and a larger one. It tried flat and wavy cuts, and others from annealing which side each atom goes to, on a fitted count of broken bonds.", "lab_check": "Our energies of conducting compounds' boundaries have no lab check, as we found no usable measurement.", "our_tests": "These are of samples from all our crystals. Of 62 boundaries searched again, about three times as long and from other seeds, 4 fell by 3 to 5% in energy and no other by over 1%. In 30, grains 1.7 times as thick changed the energy by 1.3% on average (at most 6.5%), and the excess volume by 0.03 Å (10% of its mean). Relaxing 13 again, with no symmetry and the program's own tolerances and test for saddles, left 12 within 0.5%, while one grain of the other transformed. On six, VASP's r²SCAN was within 3% of our DFT code's in the work of separation, and in the energy within 4%, or 0.003 J/m² for a twin of 0.02.", "doubts": ["Its work of separation is an upper bound, as a larger repeat or a further search may find a weaker cut."], "geometry": {"relation": "The upper grain is the lower one turned by 180° about the boundary's normal.", "disorientation_deg": 66, "lower_grain's_directions": {"x": "[1-100]", "y": "[44-8-3]"}, "r²SCAN_lattice_constants_A": [2.937, 2.937, 2.885], "in_series": ["twins by 180° on planes through [1-100], at 28° (twice the plane's angle to (0001))"]}, "boundary_energy_J_m2": {"r²SCAN": 2.765, "PBEsol": 2.801, "RPBE": 2.401}, "work_of_separation_J_m2": {"r²SCAN": 3.8, "PBEsol": 4.09, "RPBE": 2.88}, "agreement": "The methods agree on the sign of the boundary's energy, and span 14% of r²SCAN's value. The methods agree on the sign of the work of separation, and span 32% of r²SCAN's value.", "r²SCAN_plain_faces": {"about": "r²SCAN relaxed the perfect crystal's slab, 14 Å thick or more and in its smallest repeat, at the flat cut on this plane that the potential found weakest. Where the grains' planes differ, it's the mean of their two slabs. They weren't rebuilt, and here lie well above the faces that the boundary's own cut leaves. The work to those faces is the work of that cleaving less the boundary's energy.", "work_of_cleaving_the_perfect_crystal_J_m2": 7.81, "work_of_separation_to_those_faces_J_m2": 5.05}, "r²SCAN_form": {"about": "A bond joins unlike atoms within 2.78 Å, so any between like atoms go uncounted. An atom is disturbed if its nearest shells, of twelve or more atoms, lie, as a root mean square, over a tenth of the shortest bond from their places in either grain. A hole's radius is the distance from its middle to the nearest nucleus. Counts are for one boundary.", "excess_volume_A3_per_A2": 0.35, "repeat_in_coincidence_cells": 1, "repeat's_area_A2": 61.5, "the_boundary's_plane_is": "no mirror or glide plane", "disturbed_atoms_per_nm2": 45.5, "net_bonds_missing_per_nm2": 13.0, "bonds_cut_in_separation_per_nm2": 30.9, "shortest_distances_A": {"bicrystal": {"N–N": 2.56, "N–Ta": 2.05, "Ta–Ta": 2.73}, "bulk": {"N–N": 2.88, "N–Ta": 2.23, "Ta–Ta": 2.88}}, "roomiest_hole's_radius_A": {"bicrystal": 2.03, "bulk": 1.84}}, "r²SCAN_sites": {"about": "The 12 most disturbed of the boundary's unlike sites, and then the bulk's.", "columns": ["element", "height_over_the_boundary_A", "in_each_repeat", "bonds", "shortest_bond_A", "mean_bond_A", "voronoi_volume_A3", "bader_charge_e"], "rows": [["N", 0.6, 2, 5, 2.05, 2.09, 10.7, -1.69], ["Ta", 0.57, 2, 5, 2.05, 2.11, 11.0, 1.78], ["N", 0.66, 2, 6, 2.14, 2.22, 10.7, -1.77], ["N", 0.61, 2, 6, 2.18, 2.4, 13.5, -1.63], ["N", 1.58, 2, 4, 2.05, 2.08, 12.8, -1.61], ["Ta", 1.45, 2, 5, 2.1, 2.26, 12.4, 1.4], ["Ta", 0.92, 2, 5, 2.25, 2.29, 13.1, 1.46], ["Ta", 1.78, 2, 5, 2.08, 2.19, 11.9, 1.5], ["Ta", 0.71, 2, 6, 2.1, 2.19, 10.6, 1.91], ["N", 1.96, 2, 5, 2.09, 2.14, 10.9, -1.62], ["Ta", 2.7, 2, 6, 2.09, 2.26, 11.2, 1.74], ["Ta", 2.33, 2, 6, 2.09, 2.27, 11.3, 1.68], ["Ta", "bulk", null, 6, 2.23, 2.23, 10.8, 1.66], ["N", "bulk", null, 6, 2.23, 2.23, 10.8, -1.66]]}, "r²SCAN_other_forms": [{"repeat_in_coincidence_cells": 1, "boundary_energy_J_m2": 2.963, "excess_volume_A3_per_A2": 0.46}, {"repeat_in_coincidence_cells": 1, "boundary_energy_J_m2": 3.012, "excess_volume_A3_per_A2": 0.47}], "r²SCAN_structure": {"about": "The relaxed bicrystal, in Cartesian Å. One boundary lies at z = 12.60, and the other at about 0.", "cell": [[5.086, 0.0, 0.0], [0.0, 12.095, 0.0], [0.0, 0.0, 25.208]], "atoms": ["Ta 4.20 8.85 0.57", "N 2.56 2.84 0.60", "N 2.50 5.80 0.61", "N 5.08 4.32 0.66", "Ta 1.74 10.33 0.71", "Ta 4.25 11.77 0.92", "Ta 1.74 1.10 1.45", "N 5.05 7.28 1.58", "Ta 4.25 2.56 1.78", "N 2.61 8.73 1.96", "Ta 1.68 4.06 2.07", "N 0.05 10.09 2.15", "Ta 4.24 5.51 2.33", "N 2.61 11.48 2.43", "Ta 1.69 6.95 2.70", "N 0.03 0.84 2.81", "N 2.55 2.26 3.18", "Ta 4.26 8.33 3.24", "N 0.01 3.70 3.48", "Ta 1.74 9.77 3.55", "N 2.56 5.15 3.79", "Ta 4.28 11.20 3.85", "N 0.03 6.54 4.18", "Ta 1.72 0.51 4.23", "Ta 4.26 1.93 4.57", "N 2.55 7.98 4.57", "Ta 1.72 3.37 4.89", "N 0.03 9.43 4.93", "Ta 4.26 4.79 5.21", "N 2.58 10.85 5.27", "Ta 1.72 6.21 5.56", "N 0.03 0.18 5.63", "Ta 4.26 7.63 5.96", "N 2.57 1.60 5.97", "N 0.02 3.02 6.30", "Ta 1.72 9.07 6.30", "N 2.57 4.45 6.63", "Ta 4.26 10.51 6.65", "N 0.03 5.87 6.98", "Ta 1.72 11.93 7.04", "N 2.58 7.29 7.33", "Ta 4.26 1.25 7.40", "N 0.03 8.71 7.67", "Ta 1.72 2.68 7.72", "N 2.55 10.17 8.03", "Ta 4.26 4.11 8.04", "Ta 1.72 5.54 8.38", "N 0.03 11.60 8.43", "Ta 4.28 6.95 8.75", "N 2.56 0.90 8.82", "Ta 1.74 8.37 9.06", "N 0.01 2.34 9.13", "Ta 4.26 9.81 9.36", "N 2.55 3.79 9.42", "N 0.03 5.21 9.80", "Ta 1.69 11.19 9.91", "N 2.61 6.67 10.18", "Ta 4.24 0.54 10.28", "N 0.05 8.05 10.46", "Ta 1.68 1.99 10.54", "N 2.61 9.41 10.65", "Ta 4.25 3.48 10.82", "N 5.05 10.86 11.02", "Ta 1.74 4.95 11.15", "Ta 4.25 6.38 11.69", "Ta 1.74 7.81 11.90", "N 5.08 1.73 11.94", "N 2.50 0.25 11.99", "N 2.56 3.21 12.00", "Ta 4.20 9.29 12.04", "Ta 0.88 3.25 13.17", "N 2.52 9.26 13.20", "N 2.58 6.30 13.22", "N 0.01 7.78 13.27", "Ta 3.34 1.76 13.31", "Ta 0.84 0.33 13.52", "Ta 3.35 11.00 14.06", "N 0.04 4.81 14.19", "Ta 0.84 9.53 14.39", "N 2.48 3.36 14.56", "Ta 3.40 8.03 14.67", "N 5.03 2.00 14.75", "Ta 0.85 6.58 14.93", "N 2.48 0.62 15.03", "Ta 3.39 5.14 15.30", "N 5.05 11.26 15.41", "N 2.54 9.84 15.78", "Ta 0.82 3.76 15.85", "N 5.08 8.39 16.08", "Ta 3.35 2.32 16.15", "N 2.52 6.95 16.39", "Ta 0.81 0.90 16.45", "N 5.06 5.55 16.78", "Ta 3.36 11.59 16.83", "Ta 0.82 10.16 17.17", "N 2.53 4.12 17.17", "Ta 3.37 8.72 17.49", "N 5.06 2.67 17.54", "Ta 0.83 7.30 17.81", "N 2.51 1.24 17.88", "Ta 3.37 5.88 18.16", "N 5.06 11.91 18.23", "Ta 0.82 4.46 18.56", "N 2.52 10.50 18.57", "N 5.06 9.07 18.91", "Ta 3.36 3.02 18.91", "N 2.52 7.65 19.24", "Ta 0.82 1.59 19.25", "N 5.06 6.23 19.58", "Ta 3.37 0.17 19.65", "N 2.51 4.81 19.94", "Ta 0.83 10.84 20.00", "N 5.06 3.38 20.27", "Ta 3.37 9.42 20.32", "N 2.53 1.93 20.64", "Ta 0.82 7.98 20.64", "Ta 3.36 6.56 20.98", "N 5.06 0.49 21.03", "Ta 0.81 5.15 21.36", "N 2.52 11.20 21.42", "Ta 3.35 3.72 21.66", "N 5.08 9.75 21.73", "Ta 0.82 2.28 21.97", "N 2.54 8.30 22.03", "N 5.05 6.88 22.40", "Ta 3.39 0.90 22.51", "N 2.48 5.43 22.78", "Ta 0.85 11.56 22.88", "N 5.03 4.05 23.06", "Ta 3.40 10.11 23.14", "N 2.48 2.69 23.25", "Ta 0.84 8.61 23.42", "N 0.04 1.24 23.63", "Ta 3.35 7.15 23.75", "Ta 0.84 5.72 24.29", "Ta 3.34 4.29 24.50", "N 0.01 10.36 24.55", "N 2.58 11.85 24.59", "N 2.52 8.89 24.61", "Ta 0.88 2.80 24.64"]}, "notes_on_the_results": {"doubts": ["In r²SCAN, PBEsol and RPBE the cleaved cell is spin-polarised."]}, "run_times": ["search for the boundary's low forms, on the learned potential NEP89 (in LAMMPS) and the learned potential PET-MAD, 2 runs: 1,442 to 1,446 s each on 16 vCPUs (AMD EPYC).", "r²SCAN relaxation of the bulk, in our DFT code (2 atoms): 33 s on 16 vCPUs (AMD EPYC).", "r²SCAN relaxation of one form of the boundary, with single points of it and of the perfect crystal, in our DFT code, 4 runs (136 to 140 atoms): 693 to 1,611 s each on 32 vCPUs (AMD EPYC, Intel Xeon).", "r²SCAN single points of the bicrystal and the perfect crystal, in our DFT code (140 atoms): 5,950 s on 32 vCPUs (AMD EPYC 9755).", "search for the weakest cut, on the learned potential PET-MAD, 2 runs (140 to 280 atoms): 118 to 395 s each on 16 vCPUs (AMD EPYC).", "r²SCAN relaxation and single point of the cleaved cell, in our DFT code, in which at least one calculation stopped for want of memory, 2 runs (140 atoms): 3,943 to 13,354 s each on 32 vCPUs (AMD EPYC 9755, Intel Xeon).", "r²SCAN relaxation and single point of the cleaved cell, in our DFT code, 5 runs (80 to 280 atoms): 391 to 2,094 s each on one H100.", "search for the weakest cut, by annealing on broken bonds and then on the learned potential PET-MAD, 2 runs (140 to 280 atoms): 324 to 356 s each on 16 vCPUs (Intel Xeon).", "r²SCAN single point of the bicrystal, on the k-points of its wider cleaved cell, in our DFT code (140 atoms): 111 s on one H100.", "PBEsol relaxation of the bulk, in our DFT code (2 atoms): 27 s on 16 vCPUs (AMD EPYC).", "PBEsol single points of the bicrystal and the perfect crystal, in our DFT code (140 atoms): 81 s on one H100.", "PBEsol single point of the cleaved cell, in our DFT code (140 atoms): 132 s on one H100.", "RPBE relaxation of the bulk, in our DFT code (2 atoms): 26 s on 16 vCPUs (AMD EPYC).", "RPBE single points of the bicrystal and the perfect crystal, in our DFT code (140 atoms): 84 s on one H100.", "RPBE single point of the cleaved cell, in our DFT code (140 atoms): 128 s on one H100.", "r²SCAN single points of the bicrystal and the perfect crystal, in our DFT code, 2 runs (136 atoms): 127 to 207 s each on one H100.", "search for the perfect crystal's weakest flat cut, on the learned potential PET-MAD (80 atoms): 32 s on 8 vCPUs (Intel Xeon)."]}